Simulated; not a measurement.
{"material": "Pm-3m NdCd(110) on P-4m2 InGaSb₂(100) [zincblende (110)]", "family": "metals on semiconductors and insulators", "design": {"substrate": "InGaSb2", "film": "NdCd", "fit": 1}, "method": "One abrupt interface between two stoichiometric slabs in vacuum, at 0 K, with the film strained to the substrate. Indices are on the axes of each space group's standard setting. Each crystal was relaxed beforehand in r²SCAN+rVV10 in VASP. The learned potential PET-MAD ranked its faces and endings, and with D3 chose the arrangement, and but for magnetic metals and some other magnets set the film's thinning and inner displacements and each slab's far face, which DFT holds as they are. r²SCAN+rVV10 in our DFT code (PAW, 480 eV, dipole correction) relaxed up to 6 Å on each side of the interface, and the same atoms of each slab alone, for up to three pairs of endings. The values are those of the pair with the highest work of separation less the cost of its two cuts, which is the potential's less what the bare slabs gain in DFT. Band edges are those of the unstrained bulk crystals in HSE06, plus any spin–orbit shift from r²SCAN in VASP, lined up by the atoms' potentials in each slab's middle, and followed to the interface along any field there.", "check_against_measurements": {"summary": "The barriers were compared with published measurements on 249 pairs, whatever face was measured and with a pair's two barriers related by its measured gap, and were 0.45 eV off for electrons and 0.53 for holes (root mean square), with the largest misses on wide gaps. Their differences between two substrates under one metal beat predicting none, though for electrons only narrowly without the gaps of over 5 eV, but those between two metals on one substrate didn't: they were 0.44 eV off against 0.38, though 70% of those measured at 0.2 eV or more had the right sign. The works were compared with those of 62 pairs, mostly from liquid drops on ceramics or glass and then raised by 28% (the median by which the solid metals' calculated surface energies exceed their liquids' measured surface tensions), and were 0.76 J/m² too high on average, most of all on nitrides, SiC and diamond, and their differences were worse than predicting none (1.04 against 0.54 J/m²). The dipole is unchecked. Where two metals' barriers were calculated to differ by 0.65 eV or more, the measured difference was typically a third of that, so a ranking of metals is the calculation's, and may not hold in real contacts. The 25 electron barriers that were calculated at 0.6 eV or less, with 1.5 eV or more for holes, were 0.5 eV too low on average. About a fifth of the library was added after this comparison: most of its magnets, ordered alloys and semimetals, every crystal of over 24 atoms, and those with Pr, Nd or a noble gas. Eleven electron barriers with those metals, seven of them Cr's, were then 0.77 eV off, or 0.43 without Cr on BN, which was 2.2 eV too low. Three more were stopped unfinished.", "properties": {"electron barrier": {"bar": "missed, with an error in a change of substrate of 0.63 eV, against a bar of 0.40 and 1.31 for predicting no change", "least_change_taken_as_resolved": "0.65 eV"}, "hole barrier": {"bar": "missed, with an error in a change of substrate of 0.80 eV, against a bar of 0.40 and 1.71 for predicting no change", "least_change_taken_as_resolved": "0.8 eV"}}, "failed": {"a barrier's change between two metals on one substrate": "an error of 0.44 eV, against a bar of 0.40 and 0.38 for predicting no change", "work of separation": "an error in a change of 1.04 J/m², against a bar of 0.45 and 0.54 for predicting no change"}}, "known_limit": "Against measurements of liquid metals on crystals with a gap, this method's works of separation did worse than predicting no change. They are those of ideal, clean faces, and can be many times the measured ones, above all on diamond, SiC and nitrides.", "warnings": ["Under this face, InGaSb₂'s ordered cell has planes with unlike shares of In and Ga, where a random alloy's are alike. So its bare levels and the values belong to this ordering and ending, and needn't be the alloy's.", "The 4f electrons of Nd are held in the core, as for a trivalent atom, by pslibrary's PAW files with an added f projector that was set by agreement with VASP.", "InGaSb₂ is a small ordered cell, which stands for a crystal whose mixed atoms are usually disordered. Its gap and band edges may differ from a random one's by a few tenths of an eV.", "Nothing tests how far the two crystals would react in time, or whether this interface could be grown. Other faces, endings or oxygen contents can give very different values."], "caution": "Some of these results are doubtful; see the notes after them.", "substrate": {"formula": "InGaSb2", "space_group": "P-4m2", "lattice_lengths_A": [4.445, 4.445, 6.388], "face": "(100)", "cells_in_the_ending": 1, "outer_planes_before_relaxing": "InSb, GaSb at 2.2 Å", "on_the_relaxed_bare_face": "each element's outermost atom lies at a depth of 0.0 Å for Sb, 0.7 Å for In and 2.4 Å for Ga", "hse06_gap_eV": 0.11, "r2scan_rvv10_gap_without_spin_orbit_coupling_eV": 0.06, "spin_orbit_coupling_included": true, "bare_ionisation_energy_eV": 4.44, "bare_electron_affinity_eV": 4.33}, "film": {"formula": "NdCd", "space_group": "Pm-3m", "lattice_lengths_A": [3.823, 3.823, 3.823], "face": "(110)", "cells_in_the_ending": 1, "outer_planes_before_relaxing": "NdCd, NdCd at 2.7 Å", "on_the_relaxed_bare_face": "each element's outermost atom lies at a depth of 0.0 Å for Cd and 0.1 Å for Nd", "note": "The lattice lengths are the unstrained crystal's, and the bare levels the strained film's.", "bare_work_function_eV": 3.53}, "fit": "4 cells of NdCd(110) on 3 of InGaSb₂(100), with [001] along [011], in 85.2 Å² and 100 atoms; the film is strained by +2.3% and +0.7% in the plane and −1.6% along its normal", "values": {"electron_barrier_eV": -0.11, "hole_barrier_eV": 0.22, "work_of_separation_J_per_m2": 1.51, "shortest_distance_across_A": 2.91, "interface_dipole_eV": -0.69}, "standard_errors": {"work_of_separation_J_per_m2": 0.02, "electron_barrier_eV": 0.21, "hole_barrier_eV": 0.21, "interface_dipole_eV": 0.2, "shortest_distance_across_A": 0.01}, "definitions": {"electron_barrier_eV": "The substrate's conduction edge less the Fermi level.", "hole_barrier_eV": "The Fermi level less the substrate's valence edge.", "work_of_separation_J_per_m2": "The energy to part the interface into two relaxed slabs, with the film still strained.", "shortest_distance_across_A": "The shortest distance between an atom of the substrate and one of the film.", "interface_dipole_eV": "How far joining raises the film's levels against the substrate's, from where a common vacuum level puts them.", "standard_errors": "Rough allowances for tied endings, a field in a slab, charge in r²SCAN's bands or a semimetal's gap on the k-mesh. They aren't statistical, and leave out the method's own error."}, "search": ["the learned potential PET-MAD, with D3's dispersion, relaxed 32 placings of 2 pairs of endings, and has a work of separation of 1.55 J/m² for this one", "InGaSb₂ ends, before relaxing and in one cell of its face, in InSb, GaSb at 2.2 Å", "NdCd ends, before relaxing and in one cell of its face, in NdCd, NdCd at 2.7 Å", "InGaSb₂'s indices are on its ordered cell's axes, and its (100) is the (110) face of its parent zincblende", "the potential has no spin, and was given La in place of Nd"], "other_endings": ["in the same DFT with InGaSb₂ ending in GaSb, InSb at 2.2 Å, which ranks 0.03 J/m² behind: electron barrier −0.21 eV, hole barrier 0.32 eV, dipole −0.74 eV and work of separation 1.47 J/m², with a bare ionisation energy of 4.59 eV for InGaSb₂ and Cd–Sb nearest across (its joined cell's furthest atom, of Nd, moved 0.87 Å; less sure, for charge in r²SCAN's own bands and a negative barrier)", "another pair of endings ties with the first, in this ranking or in the potential's alone, so its values could have come first"], "bonding": "shortest distance across 2.91 Å (Cd–In, the film's atom first); contacts within 1.17 times their covalent radii and 0.7 Å of both atoms' shortest: Cd–In 4.7 per nm² at 2.91–3.20 Å, Nd–Sb 7.0 per nm² at 3.02–3.43 Å, Nd–In 5.9 per nm² at 3.05–3.49 Å, Cd–Sb 2.3 per nm² at 3.09–3.23 Å", "structure": {"cell_A": [[4.445, 6.388, 0.0], [-8.889, 6.388, 0.0], [0.0, 0.0, 48.0]], "symbols": "Ga Sb In Sb Ga Sb In Sb Ga Sb In Sb Ga Sb In Sb Ga Sb In Sb Ga Sb In Sb Ga Sb In Sb Ga Sb In Sb Ga Sb In Sb Ga Sb In Sb Ga Sb In Sb Ga Sb In Sb Ga Sb In Sb Ga Sb In Sb Ga Sb In Sb Nd Cd Nd Cd Nd Cd Nd Cd Nd Cd Nd Cd Nd Cd Nd Cd Nd Cd Nd Cd Nd Cd Nd Cd Nd Cd Nd Cd Nd Cd Nd Cd Nd Cd Nd Cd Nd Cd Nd Cd", "substrate_atoms": 60, "positions_from_the_learned_potential_A": [[-2.23, 9.15, 7.91], [-4.45, 7.95, 7.05], [-4.44, 6.47, 9.48], [-2.22, 11.12, 9.65], [-2.22, 9.58, 11.81], [-4.44, 8.1, 11.81], [-4.44, 6.39, 14.03], [-2.22, 11.07, 14.03], [-2.22, 9.58, 16.26], [-4.44, 8.1, 16.26], [-4.44, 6.39, 18.48], [-2.22, 11.07, 18.48], [-2.22, 9.58, 20.7], [-4.44, 8.1, 20.7], [-4.47, 6.45, 22.96], [-2.18, 11.05, 22.94], [-2.25, 9.71, 25.25], [-4.38, 8.1, 25.25], [-4.21, 6.54, 27.64], [-6.81, 5.09, 27.38], [-6.67, 9.15, 7.91], [-0.0, 1.56, 7.05], [0.0, 0.08, 9.48], [2.22, 4.74, 9.65], [2.22, 3.19, 11.81], [0.0, 1.71, 11.81], [0.0, 0.0, 14.03], [2.22, 4.68, 14.03], [2.22, 3.19, 16.26], [0.0, 1.71, 16.26], [0.0, 0.0, 18.48], [2.22, 4.68, 18.48], [2.22, 3.19, 20.7], [0.0, 1.71, 20.7], [-4.41, 12.72, 22.87], [2.22, 4.71, 22.9], [-6.58, 9.6, 25.08], [0.03, 1.8, 24.96], [-0.32, 0.59, 27.42], [2.4, 4.6, 27.33], [-2.23, 2.76, 7.91], [-0.0, 7.95, 7.05], [0.0, 6.47, 9.48], [-2.22, 4.74, 9.65], [-2.22, 3.19, 11.81], [-0.0, 8.1, 11.81], [-0.0, 6.39, 14.03], [-2.22, 4.68, 14.03], [-2.22, 3.19, 16.26], [-0.0, 8.1, 16.26], [-0.0, 6.39, 18.48], [-2.22, 4.68, 18.48], [-2.22, 3.19, 20.7], [-0.0, 8.1, 20.7], [-0.04, 6.41, 22.97], [-2.28, 4.72, 22.85], [-2.28, 3.08, 24.89], [-0.08, 8.05, 25.33], [-0.06, 6.03, 27.47], [-2.34, 4.23, 27.25], [-2.05, 5.24, 40.95], [1.29, 5.24, 40.72], [0.16, 3.64, 38.04], [-0.95, 6.85, 38.29], [-2.06, 5.25, 35.35], [1.27, 5.25, 35.35], [0.09, 3.76, 32.58], [-0.69, 7.15, 32.43], [-2.07, 5.39, 30.1], [1.11, 6.09, 30.09], [-6.49, 8.43, 40.95], [-3.16, 8.43, 40.72], [-4.29, 6.84, 38.04], [-5.39, 10.04, 38.29], [-6.51, 8.44, 35.35], [-3.17, 8.44, 35.35], [-4.13, 6.7, 32.85], [-5.54, 9.71, 32.46], [-6.91, 8.57, 29.52], [-3.56, 8.32, 30.07], [0.18, 8.43, 40.95], [-0.94, 2.05, 40.72], [2.38, 6.84, 38.04], [-3.17, 3.65, 38.29], [0.16, 8.44, 35.35], [-0.95, 2.06, 35.35], [2.6, 6.77, 32.74], [-3.35, 3.33, 32.31], [-0.53, 9.1, 28.64], [-1.37, 2.01, 29.94], [-4.27, 11.63, 40.95], [-5.38, 5.24, 40.72], [-2.06, 10.03, 38.04], [-7.61, 6.85, 38.29], [-4.28, 11.64, 35.35], [-5.39, 5.25, 35.35], [-2.19, 10.03, 32.6], [-7.42, 7.01, 32.46], [-4.42, 11.51, 29.95], [-5.49, 5.58, 30.26]], "relaxed_positions_A": [[-2.23, 9.15, 7.91], [-4.45, 7.95, 7.05], [-4.44, 6.47, 9.48], [-2.22, 11.12, 9.65], [-2.22, 9.58, 11.81], [-4.44, 8.1, 11.81], [-4.44, 6.39, 14.03], [-2.22, 11.07, 14.03], [-2.22, 9.58, 16.26], [-4.44, 8.1, 16.26], [-4.44, 6.39, 18.48], [-2.22, 11.07, 18.48], [-2.22, 9.58, 20.7], [-4.44, 8.1, 20.7], [-4.45, 6.44, 22.97], [-2.18, 11.06, 22.94], [-2.18, 9.67, 25.23], [-4.37, 8.12, 25.22], [-4.29, 6.62, 27.63], [-6.68, 4.84, 27.48], [-6.67, 9.15, 7.91], [-0.0, 1.56, 7.05], [0.0, 0.08, 9.48], [2.22, 4.74, 9.65], [2.22, 3.19, 11.81], [0.0, 1.71, 11.81], [0.0, 0.0, 14.03], [2.22, 4.68, 14.03], [2.22, 3.19, 16.26], [0.0, 1.71, 16.26], [0.0, 0.0, 18.48], [2.22, 4.68, 18.48], [2.22, 3.19, 20.7], [0.0, 1.71, 20.7], [-4.4, 12.75, 22.9], [2.23, 4.72, 22.89], [-6.55, 9.65, 25.1], [0.06, 1.82, 25.0], [-0.11, 0.52, 27.42], [2.35, 4.67, 27.36], [-2.23, 2.76, 7.91], [-0.0, 7.95, 7.05], [0.0, 6.47, 9.48], [-2.22, 4.74, 9.65], [-2.22, 3.19, 11.81], [0.0, 8.1, 11.81], [0.0, 6.39, 14.03], [-2.22, 4.68, 14.03], [-2.22, 3.19, 16.26], [0.0, 8.1, 16.26], [0.0, 6.39, 18.48], [-2.22, 4.68, 18.48], [-2.22, 3.19, 20.7], [0.0, 8.1, 20.7], [-0.04, 6.38, 22.95], [-2.27, 4.68, 22.87], [-2.29, 3.06, 24.96], [-0.07, 7.98, 25.27], [-0.16, 6.13, 27.51], [-2.47, 4.26, 27.29], [-2.06, 5.24, 40.84], [1.28, 5.24, 40.61], [0.15, 3.64, 37.93], [-0.96, 6.85, 38.19], [-2.07, 5.25, 35.25], [1.26, 5.25, 35.25], [0.02, 3.79, 32.55], [-0.73, 7.14, 32.42], [-2.1, 5.42, 30.05], [1.15, 5.89, 30.1], [-6.5, 8.43, 40.84], [-3.17, 8.43, 40.61], [-4.3, 6.84, 37.93], [-5.4, 10.04, 38.19], [-6.52, 8.44, 35.25], [-3.18, 8.44, 35.25], [-4.14, 6.74, 32.75], [-5.57, 9.76, 32.46], [-6.96, 8.71, 29.6], [-3.6, 8.34, 29.99], [0.16, 8.43, 40.84], [-0.95, 2.04, 40.61], [2.37, 6.84, 37.93], [-3.18, 3.65, 38.19], [0.15, 8.44, 35.25], [-0.96, 2.06, 35.25], [2.54, 6.76, 32.65], [-3.37, 3.39, 32.4], [-0.31, 9.0, 29.23], [-1.37, 1.99, 29.98], [-4.28, 11.63, 40.84], [-5.39, 5.24, 40.61], [-2.07, 10.03, 37.93], [-7.62, 6.85, 38.19], [-4.3, 11.64, 35.25], [-5.41, 5.25, 35.25], [-2.23, 10.08, 32.59], [-7.49, 7.03, 32.43], [-4.43, 11.56, 29.93], [-5.56, 5.65, 30.25]], "largest_force_eV_per_A": 0.057}, "notes_on_the_results": {"warnings": ["r²SCAN inverts InGaSb₂'s bands, at least with spin–orbit coupling, so its shifts are those of its p and s levels at Γ, which were told apart once beforehand. Its edges are less sure for that.", "The Fermi level has reached r²SCAN's own conduction band, whose carriers hold it back, so the barriers are less sure. The edges are read just behind the relaxed atoms.", "A negative barrier's size isn't reliable, since the edges were corrected after the charge had settled, and the k-mesh misses the band's extremum. It means that there is little or no barrier, and that the other is about the gap."]}, "run_times": ["structure search with the learned potential PET-MAD and D3 (100 atoms): 192 s on 16 vCPUs (AMD EPYC).", "r²SCAN+rVV10 potentials and edges of a bulk crystal in our DFT code (4 atoms): 4 s on 16 vCPUs (AMD EPYC).", "HSE06 band edges of a bulk crystal in our DFT code (4 atoms): 6 s on 16 vCPUs (AMD EPYC).", "r²SCAN+rVV10 relaxation of a slab in our DFT code, 5 runs (40 to 100 atoms): 70 to 1,034 s each on 16 vCPUs (AMD EPYC, Intel Xeon).", "r²SCAN+rVV10 single point of a slab in our DFT code, 5 runs (40 to 100 atoms): 52 to 589 s each on 16 vCPUs (AMD EPYC, Intel Xeon)."]}